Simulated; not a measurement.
{"material": "R3m GeTe(11-20) on P-3m1 BaMg₂As₂(10-11)", "family": "junctions of semiconductors and insulators", "design": {"substrate": "BaMg2As2", "film": "GeTe", "fit": 1}, "method": "One abrupt interface between two stoichiometric slabs in vacuum, at 0 K, with the film strained to the substrate. Indices are on the axes of each space group's standard setting. Each crystal was relaxed beforehand in r²SCAN+rVV10 in VASP. The learned potential PET-MAD ranked its faces and endings, and with D3 chose the arrangement, and but for magnetic metals and some other magnets set the film's thinning and inner displacements and each slab's far face, which DFT holds as they are. r²SCAN+rVV10 in our DFT code (PAW, 480 eV, dipole correction) relaxed up to 6 Å on each side of the interface, and the same atoms of each slab alone, for up to three pairs of endings. The values are those of the pair with the highest work of separation less the cost of its two cuts, which is the potential's less what the bare slabs gain in DFT. Band edges are those of the unstrained bulk crystals in HSE06, plus any spin–orbit shift, lined up by the atoms' potentials in each slab's middle, and followed to the interface along any field there. The spin–orbit shifts of GeTe are HSE06's own, on that build. They're how far the whole zone's edges move, against the mean potential, when the coupling is turned on. The spin–orbit shifts of BaMg₂As₂ are from r²SCAN in VASP.", "check_against_measurements": {"summary": "The valence offsets were compared with published measurements on 103 pairs, whatever face was measured, and the conduction offsets on 40, many of them derived from measured gaps. They were 0.91 and 0.93 eV off (root mean square). Half of the valence offsets were within 0.38 eV, but 19 missed by over 1 eV, and the worst by 3.9 eV. Sorted afterwards, those with a face that is said to be made neutral by a partly filled plane, or with a warning of a field, did no better than predicting no change, and those with a gap of over 6 eV were about 1.2 eV off. The work and the dipole are unchecked. About a fifth of the library was added after this comparison: most of its magnets, ordered alloys and semimetals, every crystal of over 24 atoms, and those with Pr, Nd or a noble gas.", "properties": {"valence offset": {"bar": "missed, with a mean error in a change of 0.92 eV, against a bar of 0.35 and 1.76 for predicting no change", "least_change_taken_as_resolved": "0.95 eV"}, "conduction offset": {"bar": "missed, with a mean error in a change of 0.70 eV, against a bar of 0.35 and 1.42 for predicting no change", "least_change_taken_as_resolved": "0.95 eV"}}}, "known_limit": "Our DFT code often warns that a k-mesh, which is shifted off Γ, lacks the crystal's symmetry. For 107 bulk crystals with that warning, the HSE06 gaps were within 0.1 eV of VASP's. Its effect on the slabs is untested.", "warnings": ["Nothing tests how far the two crystals would react in time, or whether this interface could be grown. Other faces, endings or oxygen contents can give very different values."], "caution": "Some of these results are doubtful; see the notes after them.", "substrate": {"formula": "BaMg2As2", "space_group": "P-3m1", "lattice_lengths_A": [4.468, 4.468, 7.729], "face": "(10-11)", "cells_in_the_ending": 1, "outer_planes_before_relaxing": "Mg, BaAs at 0.9 Å, As at 1.2 Å, Mg at 2.0 Å", "on_the_relaxed_bare_face": "each element's outermost atom lies at a depth of 0.0 Å for Mg, 0.4 Å for As and 0.5 Å for Ba", "hse06_gap_eV": 1.57, "r2scan_rvv10_gap_without_spin_orbit_coupling_eV": 1.4, "spin_orbit_coupling_included": true, "bare_ionisation_energy_eV": 3.91, "bare_electron_affinity_eV": 2.34}, "film": {"formula": "GeTe", "space_group": "R3m", "lattice_lengths_A": [4.177, 4.177, 10.751], "face": "(11-20)", "cells_in_the_ending": 1, "outer_planes_before_relaxing": "GeTe, GeTe at 2.1 Å", "on_the_relaxed_bare_face": "each element's outermost atom lies at a depth of 0.0 Å for Te and 0.4 Å for Ge", "note": "The lattice lengths are the unstrained crystal's, and the bare levels the strained film's.", "hse06_gap_eV": 0.6, "r2scan_rvv10_gap_without_spin_orbit_coupling_eV": 0.55, "spin_orbit_coupling_included": true, "bare_ionisation_energy_eV": 4.63, "bare_electron_affinity_eV": 4.03}, "fit": "3 cells of GeTe(11-20) on 2 of BaMg₂As₂(10-11), with [1-10-1] along [1-210], in 77.2 Å² and 136 atoms; the film is strained by +4.2% and −4.7% in the plane and −0.6% along its normal", "values": {"valence_offset_eV": 0.53, "conduction_offset_eV": -0.44, "work_of_separation_J_per_m2": 0.58, "shortest_distance_across_A": 2.66, "interface_dipole_eV": 1.25, "alignment": "straddling (type I), with the lower conduction edge in GeTe and the higher valence edge in GeTe"}, "standard_errors": {}, "definitions": {"valence_offset_eV": "The film's valence edge less the substrate's.", "conduction_offset_eV": "The film's conduction edge less the substrate's.", "work_of_separation_J_per_m2": "The energy to part the interface into two relaxed slabs, with the film still strained.", "shortest_distance_across_A": "The shortest distance between an atom of the substrate and one of the film.", "interface_dipole_eV": "How far joining raises the film's levels against the substrate's, from where a common vacuum level puts them."}, "search": ["the learned potential PET-MAD, with D3's dispersion, relaxed 32 placings, and has a work of separation of 0.62 J/m² for this one", "BaMg₂As₂ ends, before relaxing and in one cell of its face, in Mg, BaAs at 0.9 Å, As at 1.2 Å, Mg at 2.0 Å", "GeTe ends, before relaxing and in one cell of its face, in GeTe, GeTe at 2.1 Å"], "other_endings": [], "bonding": "shortest distance across 2.66 Å (Ge–As, the film's atom first); contacts within 1.17 times their covalent radii and 0.7 Å of both atoms' shortest: Ge–As 2.6 per nm² at 2.66–2.76 Å, Te–Mg 2.6 per nm² at 2.86–3.05 Å, Ge–Ba 1.3 per nm² at 3.45 Å, Te–Ba 2.6 per nm² at 3.49–3.67 Å", "structure": {"cell_A": [[4.468, 0.0, 0.0], [0.0, 17.287, 0.0], [0.0, 0.0, 60.48]], "symbols": "Mg As Ba As Mg Mg As Ba As Mg Mg As Ba As Mg Mg As Ba As Mg Mg As Ba As Mg Mg As Ba As Mg Mg As Ba As Mg Mg As Ba As Mg Mg As Ba As Mg Mg As Ba As Mg Mg As Ba As Mg Mg As Ba As Mg Mg As Ba As Mg Mg As Ba As Mg Ge Te Ge Te Ge Te Ge Te Ge Te Ge Te Ge Te Ge Te Ge Te Ge Te Ge Te Ge Te Ge Te Ge Te Ge Te Ge Te Ge Te Ge Te Ge Te Ge Te Ge Te Ge Te Ge Te Ge Te Ge Te Ge Te Ge Te Ge Te Ge Te Ge Te Ge Te Ge Te Ge Te", "substrate_atoms": 70, "positions_from_the_learned_potential_A": [[4.47, 3.12, 7.64], [2.23, 4.41, 8.03], [4.47, 6.92, 8.16], [4.47, 0.69, 8.5], [2.23, 1.92, 9.35], [2.23, 4.85, 10.7], [4.47, 6.15, 11.46], [2.23, 8.62, 11.73], [2.23, 2.46, 11.96], [0.0, 3.74, 12.72], [4.47, 6.6, 14.17], [2.23, 7.89, 14.97], [2.23, 1.71, 15.17], [4.47, 4.18, 15.38], [2.23, 5.48, 16.18], [2.23, 8.33, 17.63], [2.23, 0.98, 18.43], [0.0, 3.45, 18.63], [2.23, 5.92, 18.84], [0.0, 7.21, 19.64], [2.23, 1.42, 21.09], [0.0, 2.71, 21.89], [2.23, 5.18, 22.09], [4.47, 7.65, 22.3], [0.0, 0.3, 23.1], [4.47, 3.15, 24.55], [2.23, 4.4, 25.3], [4.46, 6.94, 25.48], [0.01, 0.74, 25.88], [2.25, 2.04, 26.57], [2.24, 5.01, 27.87], [4.44, 6.27, 28.58], [4.45, 0.09, 29.34], [2.3, 2.68, 29.29], [0.07, 4.17, 30.03], [2.23, 11.77, 7.64], [4.47, 13.05, 8.03], [2.23, 15.56, 8.16], [2.23, 9.33, 8.5], [4.47, 10.56, 9.35], [4.47, 13.49, 10.7], [2.23, 14.79, 11.46], [4.47, 17.26, 11.73], [4.47, 11.1, 11.96], [2.23, 12.39, 12.72], [2.23, 15.24, 14.17], [0.0, 16.53, 14.97], [0.0, 10.36, 15.17], [2.23, 12.83, 15.38], [0.0, 14.12, 16.18], [4.47, 16.97, 17.63], [0.0, 9.62, 18.43], [2.23, 12.09, 18.63], [4.47, 14.56, 18.84], [2.23, 15.85, 19.64], [4.47, 10.06, 21.09], [2.23, 11.35, 21.89], [0.0, 13.82, 22.09], [2.23, 16.29, 22.3], [2.23, 8.94, 23.1], [2.23, 11.79, 24.55], [4.47, 13.13, 25.33], [2.23, 15.57, 25.61], [2.23, 9.37, 25.73], [4.46, 10.62, 26.46], [4.46, 13.46, 27.98], [2.24, 14.74, 28.94], [2.21, 8.54, 29.18], [4.44, 11.02, 29.02], [2.2, 12.1, 29.7], [2.15, 2.53, 52.4], [2.12, 5.63, 52.84], [0.08, 5.53, 50.97], [4.31, 2.7, 50.66], [2.39, 2.58, 48.51], [2.1, 5.55, 48.67], [0.27, 5.51, 46.59], [4.38, 2.65, 46.59], [2.5, 2.63, 44.51], [2.14, 5.53, 44.51], [0.27, 5.51, 42.44], [4.38, 2.65, 42.44], [2.5, 2.63, 40.36], [2.14, 5.53, 40.36], [0.27, 5.51, 38.28], [4.38, 2.65, 38.29], [2.44, 2.67, 36.16], [2.12, 5.51, 36.21], [0.18, 5.5, 34.11], [4.38, 2.6, 34.15], [2.23, 2.76, 31.93], [2.02, 5.48, 32.04], [2.15, 14.05, 52.4], [2.12, 17.16, 52.84], [0.08, 17.06, 50.97], [4.31, 14.22, 50.66], [2.39, 14.1, 48.51], [2.1, 17.08, 48.67], [0.27, 17.04, 46.59], [4.38, 14.17, 46.59], [2.5, 14.16, 44.51], [2.14, 17.05, 44.51], [0.27, 17.04, 42.44], [4.38, 14.17, 42.44], [2.5, 14.16, 40.36], [2.14, 17.05, 40.36], [0.27, 17.04, 38.28], [4.38, 14.17, 38.29], [2.44, 14.19, 36.09], [2.17, 17.04, 36.23], [0.22, 17.09, 34.19], [4.38, 14.16, 34.09], [2.13, 14.49, 31.57], [2.12, 17.07, 32.13], [2.15, 8.29, 52.4], [2.12, 11.39, 52.84], [0.08, 11.3, 50.97], [4.31, 8.46, 50.66], [2.39, 8.34, 48.51], [2.1, 11.31, 48.67], [0.27, 11.28, 46.59], [4.38, 8.41, 46.59], [2.5, 8.39, 44.51], [2.14, 11.29, 44.51], [0.27, 11.28, 42.44], [4.38, 8.41, 42.44], [2.5, 8.39, 40.36], [2.14, 11.29, 40.36], [0.27, 11.28, 38.28], [4.38, 8.41, 38.29], [2.4, 8.47, 36.36], [2.2, 11.27, 36.32], [0.15, 11.41, 34.2], [4.39, 8.38, 34.23], [2.24, 8.58, 32.56], [2.26, 11.27, 32.43]], "relaxed_positions_A": [[4.47, 3.12, 7.64], [2.23, 4.41, 8.03], [4.47, 6.92, 8.16], [4.47, 0.69, 8.5], [2.23, 1.92, 9.35], [2.23, 4.85, 10.7], [4.47, 6.15, 11.46], [2.23, 8.62, 11.73], [2.23, 2.46, 11.96], [0.0, 3.74, 12.72], [4.47, 6.6, 14.17], [2.23, 7.89, 14.97], [2.23, 1.71, 15.17], [4.47, 4.18, 15.38], [2.23, 5.48, 16.18], [2.23, 8.33, 17.63], [2.23, 0.98, 18.43], [0.0, 3.45, 18.63], [2.23, 5.92, 18.84], [0.0, 7.21, 19.64], [2.23, 1.42, 21.09], [0.0, 2.71, 21.89], [2.23, 5.18, 22.09], [4.47, 7.65, 22.3], [0.0, 0.3, 23.1], [4.47, 3.15, 24.55], [2.23, 4.4, 25.3], [4.46, 6.94, 25.48], [0.01, 0.74, 25.89], [2.25, 2.06, 26.59], [2.23, 5.03, 27.89], [4.44, 6.31, 28.58], [4.44, 0.09, 29.35], [2.28, 2.7, 29.35], [0.05, 4.24, 30.04], [2.23, 11.77, 7.64], [4.47, 13.05, 8.03], [2.23, 15.56, 8.16], [2.23, 9.33, 8.5], [4.47, 10.56, 9.35], [4.47, 13.49, 10.7], [2.23, 14.79, 11.46], [4.47, 17.26, 11.73], [4.47, 11.1, 11.96], [2.23, 12.39, 12.72], [2.23, 15.24, 14.17], [0.0, 16.53, 14.97], [0.0, 10.36, 15.17], [2.23, 12.83, 15.38], [0.0, 14.12, 16.18], [4.47, 16.97, 17.63], [0.0, 9.62, 18.43], [2.23, 12.09, 18.63], [4.47, 14.56, 18.84], [2.23, 15.85, 19.64], [4.47, 10.06, 21.09], [2.23, 11.35, 21.89], [0.0, 13.82, 22.09], [2.23, 16.29, 22.3], [2.23, 8.94, 23.1], [2.23, 11.79, 24.55], [4.47, 13.14, 25.34], [2.24, 15.58, 25.62], [2.23, 9.38, 25.72], [4.46, 10.64, 26.47], [4.45, 13.48, 28.0], [2.25, 14.77, 28.98], [2.2, 8.59, 29.12], [4.43, 11.04, 29.05], [2.2, 12.17, 29.69], [2.16, 2.47, 52.4], [2.14, 5.57, 52.84], [0.1, 5.47, 50.96], [4.33, 2.64, 50.66], [2.41, 2.51, 48.51], [2.11, 5.49, 48.66], [0.29, 5.45, 46.58], [4.39, 2.59, 46.58], [2.52, 2.57, 44.51], [2.16, 5.47, 44.51], [0.29, 5.45, 42.43], [4.39, 2.59, 42.43], [2.52, 2.57, 40.35], [2.16, 5.47, 40.36], [0.29, 5.45, 38.28], [4.39, 2.59, 38.28], [2.48, 2.65, 36.17], [2.14, 5.48, 36.21], [0.21, 5.45, 34.17], [4.38, 2.59, 34.1], [2.2, 2.77, 32.01], [1.98, 5.47, 32.05], [2.16, 13.99, 52.4], [2.14, 17.09, 52.84], [0.1, 16.99, 50.96], [4.33, 14.16, 50.66], [2.41, 14.04, 48.51], [2.11, 17.01, 48.66], [0.29, 16.97, 46.58], [4.39, 14.11, 46.58], [2.52, 14.09, 44.51], [2.16, 16.99, 44.51], [0.29, 16.97, 42.43], [4.39, 14.11, 42.43], [2.52, 14.09, 40.35], [2.16, 16.99, 40.36], [0.29, 16.97, 38.28], [4.39, 14.11, 38.28], [2.53, 14.18, 36.11], [2.17, 16.99, 36.23], [0.24, 17.05, 34.21], [4.35, 14.16, 33.95], [2.15, 14.48, 31.72], [2.06, 17.08, 32.13], [2.16, 8.23, 52.4], [2.14, 11.33, 52.84], [0.1, 11.23, 50.96], [4.33, 8.4, 50.66], [2.41, 8.28, 48.51], [2.11, 11.25, 48.66], [0.29, 11.21, 46.58], [4.39, 8.35, 46.58], [2.52, 8.33, 44.51], [2.16, 11.23, 44.51], [0.29, 11.21, 42.43], [4.39, 8.35, 42.43], [2.52, 8.33, 40.35], [2.16, 11.23, 40.36], [0.29, 11.21, 38.28], [4.39, 8.35, 38.28], [2.45, 8.46, 36.36], [2.17, 11.25, 36.29], [0.14, 11.39, 34.17], [4.37, 8.36, 34.23], [2.21, 8.56, 32.57], [2.23, 11.23, 32.39]], "largest_force_eV_per_A": 0.032}, "notes_on_the_results": {"warnings": ["The comparison with measurements had no search of the whole zone, and took every spin–orbit shift from r²SCAN, so it doesn't test how the edges of GeTe are found here."]}, "run_times": ["structure search with the learned potential PET-MAD and D3 (136 atoms): 223 s on 16 vCPUs (Intel Xeon).", "r²SCAN+rVV10 potentials and edges of a bulk crystal in our DFT code, 2 runs (2 to 5 atoms): 4 to 11 s each on 16 vCPUs (AMD EPYC).", "HSE06 band edges of a bulk crystal in our DFT code, 2 runs (2 to 5 atoms): 6 to 11 s each on 16 vCPUs (AMD EPYC).", "r²SCAN+rVV10 relaxation of a slab in our DFT code, 3 runs (66 to 136 atoms): 84 to 527 s each on 16 vCPUs (AMD EPYC).", "r²SCAN+rVV10 single point of a slab in our DFT code, 3 runs (66 to 136 atoms): 51 to 385 s each on 16 vCPUs (AMD EPYC, Intel Xeon).", "HSE06 band edges of BaMg₂As₂, at listed points and over the zone, in our DFT code (5 atoms): 15 s on 16 vCPUs (Intel Xeon).", "HSE06 band edges of GeTe, at listed points and over the zone, in our DFT code (2 atoms): 11 s on 16 vCPUs (AMD EPYC).", "HSE06 band edges of GeTe over the zone, without and with spin–orbit coupling, each started from r²SCAN, in our DFT code (2 atoms): 110 s on 16 vCPUs (Intel Xeon)."]}